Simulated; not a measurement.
{"formula": "Sr3AgGa2", "space_group": "Cmmm", "property": "Bader charges", "method": {"name": "r²SCAN, with Bader's analysis of the density", "program": "our DFT code", "known_error": "In our tests on over 100 crystals, our DFT code's and VASP's mean charges of an element differed by 0.01 e in the median, and by about 0.3 e at most, in perchlorates, where our DFT code's match a calculation with all the electrons."}, "notes": ["A Bader charge is not an oxidation state: in a salt it's usually smaller, and in an alloy it also counts how the atoms share the space.", "Our own script averages the atoms' charges, and gives any maximum of the density on a bond between two like atoms of a non-metal or metalloid to those atoms.", "Electrons between the atoms, as in an electride, count as an atom's unless the density has a maximum there."], "values": {"mean_charges_e": {"Sr": 1.27, "Ag": -1.24, "Ga": -1.29}, "mean_basin_volumes_Å3": {"Sr": 21.2, "Ag": 37.1, "Ga": 37.5}}, "structure": {"cell": {"a": 5.458, "b": 16.455, "c": 3.914}, "sites": [["Sr", "2a", 0, 0, 0], ["Sr", "4i", 0, 0.3343, 0], ["Ag", "2c", 0.5, 0, 0.5], ["Ga", "4j", 0, 0.1716, 0.5]], "relaxed_in": "r²SCAN", "starting_structure": "a guess, made by putting other elements into a known structure and scaling its cell"}, "ground_state": {"method": "r²SCAN", "program": "our DFT code", "energy_above_hull_meV_per_atom": 91, "magnetic_order": "none"}, "run_times": {"this_property": ["Our DFT code, r²SCAN single point with Bader charges (6 atoms, 486 k-points): 21 s on 4 vCPUs (AMD EPYC)."]}}